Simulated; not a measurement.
{"formula": "K6RaBr8", "space_group": "Fm-3m", "property": "Bader charges", "method": {"name": "r²SCAN+rVV10, with Bader's analysis of the density", "program": "our DFT code", "known_error": "In our tests on over 100 crystals, our DFT code's and VASP's mean charges of an element differed by 0.01 e in the median, and by about 0.3 e at most, in perchlorates, where our DFT code's match a calculation with all the electrons."}, "notes": ["A Bader charge is not an oxidation state: in a salt it's usually smaller, and in an alloy it also counts how the atoms share the space.", "Our own script averages the atoms' charges, and gives any maximum of the density on a bond between two like atoms of a non-metal or metalloid to those atoms.", "The values leave out spin–orbit coupling.", "The remaining notes are on the crystal's structure and ground state.", "Nearly all the compounds of Ra from which the hull is built are copies of like elements' compounds, so a missing competing phase is likelier than usual.", "The gap of a halide in r²SCAN+rVV10 is typically 25 to 35% too narrow, by our tests.", "With spin–orbit coupling a gap in r²SCAN+rVV10 is usually too narrow, so it needn't be nearer the real one than the gap without."], "values": {"mean_charges_e": {"K": 0.84, "Ra": 1.56, "Br": -0.83}, "mean_basin_volumes_Å3": {"K": 22.4, "Ra": 32.0, "Br": 48.2}}, "structure": {"cell": {"a": 13.184}, "sites": [["K", "24d", 0, 0.25, 0.25], ["Ra", "4a", 0, 0, 0], ["Br", "8c", 0.25, 0.25, 0.25], ["Br", "24e", 0.2471, 0, 0]], "relaxed_in": "r²SCAN+rVV10", "starting_structure": "a guess, made by putting other elements into another crystal's structure, with its cell estimated from like compounds, by learned potentials and a fit to DFT's volumes"}, "ground_state": {"method": "r²SCAN+rVV10", "program": "our DFT code", "energy_above_hull_meV_per_atom": 52, "magnetic_order": "none"}, "notes_on_the_results": {"notes": ["The basins leave out 4% of the cell, where the density is under 0.001 electrons per bohr³."]}, "run_times": {"this_property": ["Our DFT code, r²SCAN+rVV10 single point with Bader charges (15 atoms, 4×4×4 k-mesh): 51 s on 4 vCPUs (Intel Xeon)."]}}